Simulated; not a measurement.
{"formula": "CaY2Si3O10", "space_group": "P-1", "property": "orbital make-up of the electronic states", "method": {"name": "r²SCAN, with Löwdin's projections of the states", "program": "our DFT code", "known_error": "In our tests on 61 crystals, our DFT code and VASP agreed within 0.05 eV on a centre and 1 point on a share nine times in ten, but another choice of orbitals often changes a share by 10 to 60% of itself, and typically moves a centre by 0.1 eV, or by 0.3 for an early metal's d and 0.7 for a metal's p."}, "notes": ["Our DFT code projects the states on free atoms' orbitals, made orthogonal by Löwdin's method, and our own script averages over energy, so counts and shares are approximate.", "A shell's centre is the mean energy of the middle 80% of its filled states, over all its element's atoms, and its marks are the means around their 10% and 90% points. Its count includes its share of the bonds, so a formally empty shell has one too.", "What a shell has below the lowest energy that is counted, as in the 2s bands of N, O and F, is left out, so its count can be short.", "Energies are from the valence-band top, and states are counted down to −12 eV. A shell may have gaps between its marks, so its centre is a mean and needn't be a level. Weight in a distant band can pull a mark far out, and the centre too.", "The shares of the highest filled and the lowest empty state are means over any states that are degenerate with them. Those within 0.3 eV can differ, since a flatter band nearby can outweigh that state.", "The empty d shell of Ca is projected on for the shares, and not for the counts.", "The d shells of Ca and Y are wide enough to take in part of the neighbours' states, so their weight in the filled states can be too high.", "The remaining notes are on the crystal's structure and ground state.", "The gap in r²SCAN is typically 20 to 30% too narrow, by our tests."], "caution": "Some of these results are doubtful; see the notes after them.", "structure": {"cell": {"a": 6.67, "b": 6.817, "c": 9.191, "alpha": 72.89, "beta": 85.99, "gamma": 87.61}, "sites": [["Ca", "2i", 0.1071, 0.4271, 0.3136], ["Y", "2i", 0.3378, 0.2427, 0.6841], ["Y", "2i", 0.3631, 0.7501, 0.9926], ["Si", "2i", 0.169, 0.2322, 0.043], ["Si", "2i", 0.1669, 0.8659, 0.3337], ["Si", "2i", 0.3772, 0.7542, 0.6284], ["O", "2i", 0.0243, 0.2796, 0.6063], ["O", "2i", 0.0332, 0.706, 0.0435], ["O", "2i", 0.1061, 0.093, 0.2222], ["O", "2i", 0.2453, 0.5535, 0.7108], ["O", "2i", 0.2612, 0.9024, 0.4814], ["O", "2i", 0.3165, 0.4028, 0.0713], ["O", "2i", 0.3236, 0.108, 0.9539], ["O", "2i", 0.3307, 0.7457, 0.2485], ["O", "2i", 0.3873, 0.897, 0.7411], ["O", "2i", 0.4091, 0.3172, 0.4361]], "relaxed_in": "r²SCAN", "starting_structure": "a guess, made by putting other elements into another crystal's structure, and relaxing or resizing it with learned potentials"}, "values": {"filled_shells": {"Y 4d": {"electrons_per_atom": 1.1, "centre_eV": -2.76, "lower_mark_eV": -4.8, "upper_mark_eV": -0.9}, "Si 3p": {"electrons_per_atom": 0.9, "centre_eV": -3.95, "lower_mark_eV": -6.1, "upper_mark_eV": -2.0}, "O 2p": {"electrons_per_atom": 5.1, "centre_eV": -2.27, "lower_mark_eV": -5.0, "upper_mark_eV": -0.5}}, "shares_within_0.3_eV_of_the_valence_band_top_percent": {"O 2p": 95, "Y 4d": 2, "Si 3p": 1, "the rest": 2}, "shares_within_0.3_eV_of_the_conduction_band_bottom_percent": {"Y 4d": 20, "O 2p": 5, "Si 3p": 2, "Ca 3d": 1, "the rest": 72}, "shares_of_the_highest_filled_state_percent": {"O 2p": 96, "Y 4d": 1, "the rest": 2}, "shares_of_the_lowest_empty_state_percent": {"Y 4d": 14, "O 2p": 3, "Si 3p": 1, "Ca 3d": 1, "the rest": 81}}, "ground_state": {"method": "r²SCAN", "program": "our DFT code", "energy_above_hull_meV_per_atom": 2, "magnetic_order": "none"}, "notes_on_the_results": {"notes": ["The rest of the states lies in shells that aren't named, such as most elements' outer s, or in no orbital, as between the atoms. At the conduction-band bottom it is so large that the named shells are a poor description. Most metals' empty p shells aren't projected on, so their neighbours' counts and shares take in part of that weight."]}, "run_times": {"this_property": ["Our DFT code, r²SCAN single point with density of states, 2 runs (32 atoms, 48 k-points, 567-point k-mesh for the density of states): 1.7 to 1.8 min each on 16 vCPUs (AMD EPYC).", "Of these, the runs added for the analysis of the shells (methods run: r²SCAN) used 29 vCPU-minutes.", "Of these, the runs added for the analysis of the band edges (methods run: r²SCAN) used 27 vCPU-minutes.", "A calculation may also rest on runs that weren't added for it."]}}